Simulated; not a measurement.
{"series": "Wet etching of Si(CH₃)(OH)₂–OSiH₃ by H₃PO₄", "what_changes": "the number of explicit waters", "about": "These values are gathered from the members' own records, and the series may have further members that aren't given here. A pair of members is compared in the methods that have both. The methods disagree on it if two put it in opposite orders, each by more than any stated margin, and it's otherwise too close to tell if one is within that margin. Signs are counted likewise. A percentage is null where the mean size is within the margin. Agreement between methods doesn't show that they're right.", "quantities": [{"quantity": "the free-energy barrier at 25 °C, in kJ/mol, as the largest rise from the separate reactants, their complex or an intermediate", "methods_and_checks": ["Each cluster is a free molecule, whose name gives the bond that breaks after a dash, or as atoms 1 and 2 of its SMILES, and one step's rate isn't a film's etch rate. The functionals' values are def2-TZVPD single points by PySCF 2.15.1, in SMD water unless another continuum is named, on B3LYP-D4's structures, which a learned potential proposed, and with B3LYP-D4's vibrations. Any CCSD(T) is Psi4 1.11's DLPNO, with MP2's correction to the basis limit and ωB97M-V's solvation. The separate reactants are the cluster alone, and the etchant with its waters, each at 1 mol/L but for water, which is pure. Every method's barrier is along the path whose top is the lowest found by ωB97M-V, though it may start from a minimum beside that path, and every method's highest free energy is on that same path, which needn't be the lowest by the other methods. These calculations missed their check against measurements. ωB97M-V's barriers are 13 kJ/mol (17%) off on average for molecules in water, and order 49 of 53 clearly different pairs rightly, but its differences are about as far off as the measured ones are large. Against films' etch rates it's 27 kJ/mol (30%) off for Si, Ge and their compounds, and 44 (54%) too low for metals' oxides. It orders only 24 of 35 clear pairs of films rightly, and wrongly makes nitride faster than silica in dilute HF, and Ge slower than Si in H₂O₂."], "members": [{"member": "no further water molecules", "note": "Direct.", "ωB97M-V": 99.0, "PBE0-D3(BJ)": 97.5, "r²SCAN-D4": 97.7, "LC-ωPBE-D3(BJ)": 96.5, "CCSD(T)": 104.1, "ωB97M-V in C-PCM": 97.1}, {"member": "1 further water molecule", "note": "Associative.", "ωB97M-V": 90.6, "PBE0-D3(BJ)": 90.6, "r²SCAN-D4": 87.9, "LC-ωPBE-D3(BJ)": 91.4, "ωB97M-V in C-PCM": 97.4}, {"member": "2 further water molecules", "note": "Associative.", "ωB97M-V": 83.8, "PBE0-D3(BJ)": 78.0, "r²SCAN-D4": 75.4, "LC-ωPBE-D3(BJ)": 79.8, "ωB97M-V in C-PCM": 82.7}, {"member": "3 further water molecules", "note": "Associative. Its record lists a doubt.", "ωB97M-V": 85.2, "PBE0-D3(BJ)": 82.2, "r²SCAN-D4": 75.2, "LC-ωPBE-D3(BJ)": 83.1, "CCSD(T)": 96.3, "ωB97M-V in C-PCM": 86.9}, {"member": "4 further water molecules", "note": "Associative.", "ωB97M-V": 82.2, "PBE0-D3(BJ)": 72.0, "r²SCAN-D4": 67.2, "LC-ωPBE-D3(BJ)": 74.9, "ωB97M-V in C-PCM": 84.6}, {"member": "6 further water molecules", "note": "Associative. Its record lists a doubt.", "ωB97M-V": 69.5, "PBE0-D3(BJ)": 71.1, "r²SCAN-D4": 68.4, "LC-ωPBE-D3(BJ)": 70.7, "ωB97M-V in C-PCM": 76.2}], "agreement": {"margin": 4.0, "all methods": {"on_each_member's_sign": {"agree": 6, "disagree": 0}, "on_each_pair's_order": {"agree": 10, "disagree": 0, "too_close_to_tell": 5}}, "PBE0-D3(BJ) against ωB97M-V": {"on_each_member's_sign": {"agree": 6, "disagree": 0}, "on_each_pair's_order": {"agree": 11, "disagree": 0, "too_close_to_tell": 4}, "mean_difference": -3.15, "mean_absolute_difference_as_percent_of_the_mean_size": 4.3, "mean_absolute_difference_in_changes_between_members_as_percent_of_their_mean_size": 44.7}, "r²SCAN-D4 against ωB97M-V": {"on_each_member's_sign": {"agree": 6, "disagree": 0}, "on_each_pair's_order": {"agree": 11, "disagree": 0, "too_close_to_tell": 4}, "mean_difference": -6.42, "mean_absolute_difference_as_percent_of_the_mean_size": 7.5, "mean_absolute_difference_in_changes_between_members_as_percent_of_their_mean_size": 58.2}, "LC-ωPBE-D3(BJ) against ωB97M-V": {"on_each_member's_sign": {"agree": 6, "disagree": 0}, "on_each_pair's_order": {"agree": 12, "disagree": 0, "too_close_to_tell": 3}, "mean_difference": -2.32, "mean_absolute_difference_as_percent_of_the_mean_size": 3.5, "mean_absolute_difference_in_changes_between_members_as_percent_of_their_mean_size": 32.9}, "ωB97M-V in C-PCM against ωB97M-V": {"on_each_member's_sign": {"agree": 6, "disagree": 0}, "on_each_pair's_order": {"agree": 11, "disagree": 0, "too_close_to_tell": 4}, "mean_difference": 2.43, "mean_absolute_difference_as_percent_of_the_mean_size": 4.0, "mean_absolute_difference_in_changes_between_members_as_percent_of_their_mean_size": 38.8}, "CCSD(T) against ωB97M-V": {"on_each_member's_sign": {"agree": 2, "disagree": 0}, "on_each_pair's_order": {"agree": 1, "disagree": 0}, "mean_difference": 8.1, "mean_absolute_difference_as_percent_of_the_mean_size": 8.8, "mean_absolute_difference_in_changes_between_members_as_percent_of_their_mean_size": 43.5}}}, {"quantity": "the path's highest free energy above the separate reactants at 25 °C, in kJ/mol", "methods_and_checks": ["Each cluster is a free molecule, whose name gives the bond that breaks after a dash, or as atoms 1 and 2 of its SMILES, and one step's rate isn't a film's etch rate. The functionals' values are def2-TZVPD single points by PySCF 2.15.1, in SMD water unless another continuum is named, on B3LYP-D4's structures, which a learned potential proposed, and with B3LYP-D4's vibrations. Any CCSD(T) is Psi4 1.11's DLPNO, with MP2's correction to the basis limit and ωB97M-V's solvation. The separate reactants are the cluster alone, and the etchant with its waters, each at 1 mol/L but for water, which is pure. Every method's barrier is along the path whose top is the lowest found by ωB97M-V, though it may start from a minimum beside that path, and every method's highest free energy is on that same path, which needn't be the lowest by the other methods. These calculations missed their check against measurements. ωB97M-V's barriers are 13 kJ/mol (17%) off on average for molecules in water, and order 49 of 53 clearly different pairs rightly, but its differences are about as far off as the measured ones are large. Against films' etch rates it's 27 kJ/mol (30%) off for Si, Ge and their compounds, and 44 (54%) too low for metals' oxides. It orders only 24 of 35 clear pairs of films rightly, and wrongly makes nitride faster than silica in dilute HF, and Ge slower than Si in H₂O₂."], "members": [{"member": "no further water molecules", "ωB97M-V": 99.0, "PBE0-D3(BJ)": 97.5, "r²SCAN-D4": 97.7, "LC-ωPBE-D3(BJ)": 96.5, "CCSD(T)": 104.1, "ωB97M-V in C-PCM": 97.1}, {"member": "1 further water molecule", "ωB97M-V": 90.6, "PBE0-D3(BJ)": 90.6, "r²SCAN-D4": 87.9, "LC-ωPBE-D3(BJ)": 91.4, "ωB97M-V in C-PCM": 97.4}, {"member": "2 further water molecules", "ωB97M-V": 83.8, "PBE0-D3(BJ)": 78.0, "r²SCAN-D4": 75.4, "LC-ωPBE-D3(BJ)": 79.8, "ωB97M-V in C-PCM": 82.7}, {"member": "3 further water molecules", "ωB97M-V": 85.2, "PBE0-D3(BJ)": 82.2, "r²SCAN-D4": 75.2, "LC-ωPBE-D3(BJ)": 83.1, "CCSD(T)": 96.3, "ωB97M-V in C-PCM": 86.9}, {"member": "4 further water molecules", "ωB97M-V": 82.2, "PBE0-D3(BJ)": 72.0, "r²SCAN-D4": 67.2, "LC-ωPBE-D3(BJ)": 74.9, "ωB97M-V in C-PCM": 84.6}, {"member": "6 further water molecules", "ωB97M-V": 69.5, "PBE0-D3(BJ)": 71.1, "r²SCAN-D4": 68.4, "LC-ωPBE-D3(BJ)": 70.7, "ωB97M-V in C-PCM": 76.2}], "agreement": {"margin": 4.0, "all methods": {"on_each_member's_sign": {"agree": 6, "disagree": 0}, "on_each_pair's_order": {"agree": 10, "disagree": 0, "too_close_to_tell": 5}}, "PBE0-D3(BJ) against ωB97M-V": {"on_each_member's_sign": {"agree": 6, "disagree": 0}, "on_each_pair's_order": {"agree": 11, "disagree": 0, "too_close_to_tell": 4}, "mean_difference": -3.15, "mean_absolute_difference_as_percent_of_the_mean_size": 4.3, "mean_absolute_difference_in_changes_between_members_as_percent_of_their_mean_size": 44.7}, "r²SCAN-D4 against ωB97M-V": {"on_each_member's_sign": {"agree": 6, "disagree": 0}, "on_each_pair's_order": {"agree": 11, "disagree": 0, "too_close_to_tell": 4}, "mean_difference": -6.42, "mean_absolute_difference_as_percent_of_the_mean_size": 7.5, "mean_absolute_difference_in_changes_between_members_as_percent_of_their_mean_size": 58.2}, "LC-ωPBE-D3(BJ) against ωB97M-V": {"on_each_member's_sign": {"agree": 6, "disagree": 0}, "on_each_pair's_order": {"agree": 12, "disagree": 0, "too_close_to_tell": 3}, "mean_difference": -2.32, "mean_absolute_difference_as_percent_of_the_mean_size": 3.5, "mean_absolute_difference_in_changes_between_members_as_percent_of_their_mean_size": 32.9}, "ωB97M-V in C-PCM against ωB97M-V": {"on_each_member's_sign": {"agree": 6, "disagree": 0}, "on_each_pair's_order": {"agree": 11, "disagree": 0, "too_close_to_tell": 4}, "mean_difference": 2.43, "mean_absolute_difference_as_percent_of_the_mean_size": 4.0, "mean_absolute_difference_in_changes_between_members_as_percent_of_their_mean_size": 38.8}, "CCSD(T) against ωB97M-V": {"on_each_member's_sign": {"agree": 2, "disagree": 0}, "on_each_pair's_order": {"agree": 1, "disagree": 0}, "mean_difference": 8.1, "mean_absolute_difference_as_percent_of_the_mean_size": 8.8, "mean_absolute_difference_in_changes_between_members_as_percent_of_their_mean_size": 43.5}}}]}